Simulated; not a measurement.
{"property": "energy of a planar fault", "host": "Cd", "host_structure": "hcp", "fault": "coherent twin boundary on (1 0 -1 1)", "series": ["The coherent twin boundary on (1 0 -1 1) in hcp crystals", "Planar faults in hcp Cd"], "definition": "The energy is the excess over the perfect crystal, for each unit of the fault's area. The crystal is mirrored across the boundary. As it relaxed, its two sides moved 3.3 Å sideways from the ideal structure's.", "method": "r²SCAN, with plane waves and PAW, in a periodic cell of 28 atoms with no vacuum, and two boundaries in its 33 Å. The learned potential PET-MAD relaxed 36 shaken starts, of which 32 covered the two sides' translations, and 4 in cells doubled in the plane. r²SCAN relaxed the ideal structure, the potential's lowest and a shake of the best, with the atoms and the cell's third vector free. No atom was added or removed. The plane waves faded out smoothly about a cutoff of 390 eV, with Gaussian smearing of 0.2 eV, and energies are taken to zero width. It was relaxed on 14×6×2 (generalised) k-points, and its energy is on 27×13×3 (generalised). The DFT code's search for lower electronic states ran on each final structure, on the coarser mesh, and included magnetic ones. PBEsol, RPBE and LDA repeated it as single points on r²SCAN's structures, at 300, 300 and 300 eV. The structures were scaled by 0.988 for PBEsol, 1.035 for RPBE and 0.973 for LDA, which brings the pure host to that functional's own volume. There is no spin–orbit coupling, and no vibration or temperature. Neighbours are listed out to 3.61 Å, or to 1.22 times the nearest one's distance if that is more.", "known_errors": "Boundaries of this sort haven't been checked against measurements. Cells half as long again moved 14 faults' energies by 1.2 mJ/m² (0.5%) on average, and at most by 9 (2.5%). A search with about three times the starts changed none of 19 boundaries drawn at random. A metal's expansion is an estimate, corrected by the finer mesh's stress and a guessed stiffness, and can differ by 0.05 Å from its relaxed structure's.", "doubts": ["Some of these results are doubtful; see the notes after them."], "fault_energy_mJ_per_m2": {"r2SCAN": 117, "PBEsol": 121, "RPBE": 68.1, "LDA": 122}, "agreement": "The methods agree on the sign. They span 53.9, or 50% of their mean size.", "at_the_fault_r2SCAN": {"energy_for_each_cell_of_the_plane_meV": 138.0, "area_of_that_cell_ang2": 18.83, "on_the_coarser_mesh_mJ_per_m2": 115, "expansion_along_the_normal_ang": 0.09, "nearest_inequivalent_atoms": [{"element": "Cd", "height_ang": -2.74, "neighbours_ang": "2 Cd at 2.962, 2 Cd at 2.976, 1 Cd at 3.072, 1 Cd at 3.100, 1 Cd at 3.107, 1 Cd at 3.237, 2 Cd at 3.306, 2 Cd at 3.502", "bader_charge_e": -0.01}, {"element": "Cd", "height_ang": -2.33, "neighbours_ang": "1 Cd at 2.942, 1 Cd at 2.947, 2 Cd at 2.962, 2 Cd at 2.969, 1 Cd at 3.211, 1 Cd at 3.217, 1 Cd at 3.237, 1 Cd at 3.353, 2 Cd at 3.502", "bader_charge_e": -0.01}, {"element": "Cd", "height_ang": -1.34, "neighbours_ang": "2 Cd at 2.962, 2 Cd at 3.016, 2 Cd at 3.116, 2 Cd at 3.191, 2 Cd at 3.277, 1 Cd at 3.434", "bader_charge_e": 0.02}, {"element": "Cd", "height_ang": -1.29, "neighbours_ang": "2 Cd at 2.889, 2 Cd at 2.946, 2 Cd at 2.962, 1 Cd at 3.055, 2 Cd at 3.277, 1 Cd at 3.434", "bader_charge_e": -0.02}, {"element": "Cd", "height_ang": -0.3, "neighbours_ang": "2 Cd at 2.962, 2 Cd at 3.016, 1 Cd at 3.100, 1 Cd at 3.107, 1 Cd at 3.211, 1 Cd at 3.217, 2 Cd at 3.293, 1 Cd at 3.417", "bader_charge_e": 0.02}, {"element": "Cd", "height_ang": -0.21, "neighbours_ang": "2 Cd at 2.889, 1 Cd at 2.942, 1 Cd at 2.947, 2 Cd at 2.962, 1 Cd at 3.072, 2 Cd at 3.293, 1 Cd at 3.417", "bader_charge_e": -0.01}, {"element": "Cd", "height_ang": 1.19, "neighbours_ang": "2 Cd at 2.889, 2 Cd at 2.946, 2 Cd at 2.962, 1 Cd at 3.068, 2 Cd at 3.295, 1 Cd at 3.415", "bader_charge_e": -0.01}, {"element": "Cd", "height_ang": 1.29, "neighbours_ang": "2 Cd at 2.962, 2 Cd at 3.016, 2 Cd at 3.107, 2 Cd at 3.205, 2 Cd at 3.295, 1 Cd at 3.415", "bader_charge_e": 0.02}, {"element": "Cd", "height_ang": 2.27, "neighbours_ang": "2 Cd at 2.889, 2 Cd at 2.947, 2 Cd at 2.962, 1 Cd at 3.053, 2 Cd at 3.288, 1 Cd at 3.422", "bader_charge_e": -0.02}, {"element": "Cd", "height_ang": 2.33, "neighbours_ang": "2 Cd at 2.962, 2 Cd at 3.016, 1 Cd at 3.107, 1 Cd at 3.118, 2 Cd at 3.183, 2 Cd at 3.288, 1 Cd at 3.422", "bader_charge_e": 0.02}]}, "starts_on_the_coarser_mesh_r2SCAN": [{"start": "the ideal structure", "atoms": 28, "energy_mJ_per_m2": 152, "sideways_move_from_the_ideal_ang": 0.05}, {"start": "the potential's lowest", "atoms": 28, "energy_mJ_per_m2": 122, "sideways_move_from_the_ideal_ang": 1.01}, {"start": "the potential's lowest", "atoms": 28, "energy_mJ_per_m2": 115, "sideways_move_from_the_ideal_ang": 3.3, "ended": "as the one given"}, {"start": "a shake of the best", "atoms": 28, "energy_mJ_per_m2": 115, "sideways_move_from_the_ideal_ang": 3.31}], "perfect_crystal_r2SCAN": {"space_group": "P6_3/mmc (194)", "unstrained_cell_to_which_the_indices_refer": {"a_ang": 2.962, "b_ang": 2.962, "c_ang": 5.816, "alpha": 90.0, "beta": 90.0, "gamma": 120.0}, "bulk_modulus_at_fixed_shape_and_sites_GPa": 57, "atoms": [{"element": "Cd", "neighbours_ang": "6 Cd at 2.962, 6 Cd at 3.373", "bader_charge_e": 0.0}]}, "structure_r2SCAN": {"space_group": "P1 (1)", "cell_ang": [[2.962, 0.0, 0.0], [1.481, 6.356, 0.0], [1.433, -1.965, 33.029]], "atoms_ang": ["Cd 1.680 2.504 0.946", "Cd 0.195 5.422 1.259", "Cd 0.194 1.343 3.243", "Cd 1.675 4.532 3.682", "Cd 1.673 0.145 5.709", "Cd 0.191 3.068 5.764", "Cd 1.669 3.134 8.245", "Cd 3.151 0.191 8.336", "Cd 3.146 4.552 10.360", "Cd 1.665 1.409 10.781", "Cd 1.660 5.553 12.733", "Cd 3.144 2.597 13.073", "Cd 3.138 6.535 15.090", "Cd 1.660 3.482 15.488", "Cd 3.136 1.254 17.432", "Cd 3.137 4.638 17.785", "Cd 1.653 2.396 19.735", "Cd 1.652 5.700 20.131", "Cd 3.131 3.308 22.142", "Cd 3.130 6.701 22.482", "Cd 1.648 4.485 24.439", "Cd 3.128 1.339 24.856", "Cd 3.122 5.690 26.886", "Cd 1.642 2.750 26.974", "Cd 3.120 2.832 29.453", "Cd 3.120 -0.590 29.512", "Cd 1.635 1.368 31.538", "Cd 1.628 -1.797 31.969"]}, "notes_on_the_results": {"doubts": ["Bonds far from the fault changed by up to 0.08 Å (3%), so the crystal is soft or unstable, and the energy depends on the cell's height."]}, "run_times": ["r²SCAN relaxation of the perfect crystal, in the DFT code (2 atoms): 18 s on 8 vCPUs (AMD EPYC).", "a search of a boundary's structures on the learned potential PET-MAD (28 atoms): 29 s on 16 vCPUs (AMD EPYC).", "r²SCAN relaxation of a fault, with single points of it and of the perfect crystal, in the DFT code, in which at least one calculation stopped for want of memory (28 atoms): 4,449 s on 16 vCPUs (Intel Xeon).", "PBEsol search for the perfect crystal's volume, in the DFT code (2 atoms): 16 s on 8 vCPUs (Intel Xeon).", "PBEsol single points on r²SCAN's structures, in the DFT code (28 atoms): 540 s on 32 vCPUs (AMD EPYC 9755).", "RPBE search for the perfect crystal's volume, in the DFT code (2 atoms): 25 s on 8 vCPUs (Intel Xeon).", "RPBE single points on r²SCAN's structures, in the DFT code (28 atoms): 1,050 s on 32 vCPUs (Intel Xeon).", "LDA search for the perfect crystal's volume, in the DFT code (2 atoms): 17 s on 8 vCPUs (Intel Xeon).", "LDA single points on r²SCAN's structures, in the DFT code (28 atoms): 566 s on 32 vCPUs (Intel Xeon)."]}